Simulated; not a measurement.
{"material": "P6₃/mmc MoS₂(0001) on F-43m GaSb(111)A", "family": "junctions of semiconductors and insulators", "design": {"substrate": "GaSb", "film": "MoS2", "fit": 1}, "method": "One abrupt interface between two stoichiometric slabs in vacuum, at 0 K, with the film strained to the substrate. Indices are on the axes of each space group's standard setting. Each crystal was relaxed beforehand in r²SCAN+rVV10 in VASP. The learned potential PET-MAD ranked its faces and endings, and with D3 chose the arrangement, and but for magnetic metals and some other magnets set the film's thinning and inner displacements and each slab's far face, which DFT holds as they are. r²SCAN+rVV10 in our DFT code (PAW, 480 eV, dipole correction) relaxed up to 6 Å on each side of the interface, and the same atoms of each slab alone, for up to three pairs of endings. The values are those of the pair with the highest work of separation less the cost of its two cuts, which is the potential's less what the bare slabs gain in DFT. Band edges are those of the unstrained bulk crystals in HSE06, plus any spin–orbit shift from r²SCAN in VASP, lined up by the atoms' potentials in each slab's middle, and followed to the interface along any field there.", "check_against_measurements": {"summary": "The valence offsets were compared with published measurements on 103 pairs, whatever face was measured, and the conduction offsets on 40, many of them derived from measured gaps. They were 0.91 and 0.93 eV off (root mean square). Half of the valence offsets were within 0.38 eV, but 19 missed by over 1 eV, and the worst by 3.9 eV. Sorted afterwards, those with a face that is said to be made neutral by a partly filled plane, or with a warning of a field, did no better than predicting no change, and those with a gap of over 6 eV were about 1.2 eV off. The work and the dipole are unchecked. About a fifth of the library was added after this comparison: most of its magnets, ordered alloys and semimetals, every crystal of over 24 atoms, and those with Pr, Nd or a noble gas.", "properties": {"valence offset": {"bar": "missed, with a mean error in a change of 0.92 eV, against a bar of 0.35 and 1.76 for predicting no change", "least_change_taken_as_resolved": "0.95 eV"}, "conduction offset": {"bar": "missed, with a mean error in a change of 0.70 eV, against a bar of 0.35 and 1.42 for predicting no change", "least_change_taken_as_resolved": "0.95 eV"}}}, "known_limit": "Our DFT code often warns that a k-mesh, which is shifted off Γ, lacks the crystal's symmetry. For 107 bulk crystals with that warning, the HSE06 gaps were within 0.1 eV of VASP's. Its effect on the slabs is untested.", "warnings": ["Nothing tests how far the two crystals would react in time, or whether this interface could be grown. Other faces, endings or oxygen contents can give very different values."], "caution": "Some of these results are doubtful; see the notes after them.", "substrate": {"formula": "GaSb", "space_group": "F-43m", "lattice_lengths_A": [6.11, 6.11, 6.11], "face": "(111)A", "cells_in_the_ending": 4, "outer_planes_before_relaxing": "Ga₃, Sb₄ at 0.9 Å", "on_the_relaxed_bare_face": "each element's outermost atom lies at a depth of 0.0 Å for Ga and 0.0 Å for Sb", "hse06_gap_eV": 0.61, "r2scan_rvv10_gap_without_spin_orbit_coupling_eV": 0.49, "spin_orbit_coupling_included": true, "bare_ionisation_energy_eV": 4.17, "bare_electron_affinity_eV": 3.56}, "film": {"formula": "MoS2", "space_group": "P6_3/mmc", "lattice_lengths_A": [3.175, 3.175, 12.402], "face": "(0001)", "cells_in_the_ending": 1, "outer_planes_before_relaxing": "S, Mo at 1.6 Å", "on_the_relaxed_bare_face": "each element's outermost atom lies at a depth of 0.0 Å for S and 1.5 Å for Mo", "note": "The lattice lengths are the unstrained crystal's, and the bare levels the strained film's.", "hse06_gap_eV": 1.45, "r2scan_rvv10_gap_without_spin_orbit_coupling_eV": 1.01, "spin_orbit_coupling_included": true, "bare_ionisation_energy_eV": 5.87, "bare_electron_affinity_eV": 4.42}, "fit": "7 cells of MoS₂(0001) on 4 of GaSb(111)A, with [1-540] along [10-1], in 64.7 Å² and 140 atoms; the film is strained by +2.9% and +2.9% in the plane and −1.0% along its normal", "values": {"valence_offset_eV": -1.0, "conduction_offset_eV": -0.17, "work_of_separation_J_per_m2": 0.36, "shortest_distance_across_A": 3.14, "interface_dipole_eV": 0.69, "alignment": "staggered (type II), with the lower conduction edge in MoS₂ and the higher valence edge in GaSb"}, "standard_errors": {}, "definitions": {"valence_offset_eV": "The film's valence edge less the substrate's.", "conduction_offset_eV": "The film's conduction edge less the substrate's.", "work_of_separation_J_per_m2": "The energy to part the interface into two relaxed slabs, with the film still strained.", "shortest_distance_across_A": "The shortest distance between an atom of the substrate and one of the film.", "interface_dipole_eV": "How far joining raises the film's levels against the substrate's, from where a common vacuum level puts them."}, "search": ["the learned potential PET-MAD, with D3's dispersion, relaxed 32 placings of 2 pairs of endings, and has a work of separation of 0.43 J/m² for this one", "GaSb(111)A is made neutral by a partly filled outer plane, and ends, before relaxing and in 4 cells of its face, in Ga₃, Sb₄ at 0.9 Å", "MoS₂ ends, before relaxing and in one cell of its face, in S, Mo at 1.6 Å"], "other_endings": ["in the same DFT with GaSb ending in Sb, Ga₄ at 2.6 Å, which ranks 0.29 J/m² behind: valence offset −0.67 eV, conduction offset +0.16 eV, dipole +0.56 eV and work of separation 0.20 J/m², with a bare ionisation energy of 4.63 eV for GaSb and S–Sb nearest across (its joined cell's furthest atom, of Sb, moved 2.64 Å; less sure, for a field in a slab, a rearranged joined cell and a rearranged bare slab)"], "bonding": "shortest distance across 3.14 Å (S–Ga, the film's atom first); contacts within 1.17 times their covalent radii and 0.7 Å of both atoms' shortest: none", "structure": {"cell_A": [[8.64, 0.0, 0.0], [-4.32, 7.483, 0.0], [0.0, 0.0, 60.48]], "symbols": "Ga Sb Sb Sb Sb Ga Ga Ga Ga Sb Sb Sb Sb Ga Ga Ga Ga Sb Sb Sb Sb Ga Ga Ga Ga Sb Sb Sb Sb Ga Ga Ga Ga Sb Sb Sb Sb Ga Ga Ga Ga Sb Sb Sb Sb Ga Ga Ga Ga Sb Sb Sb Sb Ga Ga Ga S Mo S S Mo S S Mo S S Mo S S Mo S S Mo S S Mo S S Mo S S Mo S S Mo S S Mo S S Mo S S Mo S S Mo S S Mo S S Mo S S Mo S S Mo S S Mo S S Mo S S Mo S S Mo S S Mo S S Mo S S Mo S S Mo S S Mo S S Mo S", "substrate_atoms": 56, "positions_from_the_learned_potential_A": [[6.5, 1.23, 6.65], [2.17, 6.34, 8.03], [4.43, 2.43, 8.03], [-2.15, 6.23, 7.77], [-0.08, 2.44, 8.03], [-4.19, 7.41, 8.95], [-2.15, 3.88, 8.95], [-0.11, 7.41, 8.95], [2.17, 3.74, 8.61], [-4.31, 7.48, 11.59], [-2.16, 3.75, 11.59], [-0.01, 7.48, 11.59], [2.16, 3.74, 11.42], [2.16, 1.25, 12.43], [-0.0, 4.99, 12.43], [6.48, 1.25, 12.43], [4.32, 4.99, 12.43], [2.16, 1.25, 15.07], [-0.0, 4.99, 15.07], [6.48, 1.25, 15.07], [4.32, 4.99, 15.07], [4.32, 2.49, 15.95], [2.16, 6.24, 15.95], [0.0, 2.49, 15.95], [-2.16, 6.24, 15.95], [4.32, 2.49, 18.6], [2.16, 6.24, 18.6], [0.0, 2.49, 18.6], [-2.16, 6.24, 18.6], [-2.16, 3.74, 19.48], [-0.0, 0.0, 19.48], [2.16, 3.74, 19.48], [4.32, 0.0, 19.48], [-2.16, 3.74, 22.13], [-0.0, 0.0, 22.13], [2.16, 3.74, 22.13], [4.32, 0.0, 22.13], [-0.0, 4.99, 23.01], [2.16, 1.25, 23.01], [4.32, 4.99, 23.01], [6.48, 1.25, 23.01], [-0.01, 4.98, 25.65], [2.15, 1.23, 25.64], [4.29, 4.99, 25.64], [6.48, 1.25, 25.64], [2.14, 6.24, 26.57], [4.3, 2.5, 26.52], [-2.18, 6.22, 26.57], [-0.0, 2.49, 26.57], [2.39, 6.45, 29.21], [4.29, 2.49, 29.19], [-2.5, 6.33, 29.21], [0.05, 2.14, 29.2], [-1.98, 3.76, 29.51], [-0.09, 7.28, 29.49], [1.99, 3.89, 29.55], [0.58, 3.11, 53.83], [1.2, 1.33, 52.3], [0.58, 3.11, 50.77], [1.2, 1.33, 47.73], [0.58, 3.11, 46.2], [1.19, 1.33, 44.67], [0.57, 3.09, 41.58], [1.19, 1.31, 40.05], [0.57, 3.09, 38.52], [1.18, 1.32, 35.53], [0.56, 3.09, 33.97], [1.2, 1.3, 32.47], [-1.89, 5.25, 53.83], [-1.27, 3.47, 52.3], [-1.89, 5.25, 50.77], [-1.27, 3.47, 47.73], [-1.89, 5.25, 46.2], [-1.27, 3.47, 44.67], [-1.9, 5.23, 41.58], [-1.28, 3.44, 40.05], [-1.9, 5.23, 38.52], [-1.28, 3.47, 35.51], [-1.9, 5.25, 33.98], [-1.32, 3.47, 32.45], [6.13, 2.04, 53.83], [6.75, 0.26, 52.3], [6.13, 2.04, 50.77], [6.75, 0.26, 47.73], [6.13, 2.04, 46.2], [6.75, 0.26, 44.67], [6.13, 2.02, 41.58], [6.74, 0.24, 40.05], [6.13, 2.02, 38.52], [6.74, 0.24, 35.53], [6.13, 2.03, 34.0], [6.76, 0.27, 32.47], [4.28, 7.39, 53.83], [4.9, 5.61, 52.3], [4.28, 7.39, 50.77], [4.9, 5.61, 47.73], [4.28, 7.39, 46.2], [4.9, 5.61, 44.67], [4.27, 7.36, 41.58], [4.89, 5.58, 40.05], [4.27, 7.36, 38.52], [4.89, 5.59, 35.53], [4.28, 7.37, 34.0], [4.87, 5.59, 32.47], [3.67, 4.18, 53.83], [4.28, 2.4, 52.3], [3.67, 4.18, 50.77], [4.28, 2.4, 47.73], [3.66, 4.18, 46.2], [4.28, 2.4, 44.67], [3.66, 4.16, 41.58], [4.27, 2.38, 40.05], [3.66, 4.16, 38.52], [4.27, 2.39, 35.54], [3.66, 4.17, 34.0], [4.28, 2.38, 32.51], [3.05, 0.97, 53.83], [-0.65, 6.68, 52.3], [3.05, 0.98, 50.77], [-0.66, 6.67, 47.73], [3.05, 0.97, 46.2], [-0.66, 6.68, 44.67], [3.04, 0.95, 41.58], [-0.66, 6.65, 40.05], [3.04, 0.95, 38.52], [-0.65, 6.66, 35.52], [3.04, 0.96, 34.01], [-0.64, 6.69, 32.46], [1.2, 6.32, 53.83], [1.81, 4.54, 52.3], [1.2, 6.32, 50.77], [1.81, 4.54, 47.73], [1.2, 6.32, 46.2], [1.81, 4.54, 44.67], [1.19, 6.29, 41.58], [1.81, 4.51, 40.05], [1.19, 6.29, 38.52], [1.8, 4.52, 35.51], [1.2, 6.3, 33.97], [1.82, 4.49, 32.45]], "relaxed_positions_A": [[6.5, 1.23, 6.65], [2.17, 6.34, 8.03], [4.43, 2.43, 8.03], [-2.15, 6.23, 7.77], [-0.08, 2.44, 8.03], [-4.19, 7.41, 8.95], [-2.15, 3.88, 8.95], [-0.11, 7.41, 8.95], [2.17, 3.74, 8.61], [-4.31, 7.48, 11.59], [-2.16, 3.75, 11.59], [-0.01, 7.48, 11.59], [2.16, 3.74, 11.42], [2.16, 1.25, 12.43], [0.0, 4.99, 12.43], [6.48, 1.25, 12.43], [4.32, 4.99, 12.43], [2.16, 1.25, 15.07], [0.0, 4.99, 15.07], [6.48, 1.25, 15.07], [4.32, 4.99, 15.07], [4.32, 2.49, 15.95], [2.16, 6.24, 15.95], [0.0, 2.49, 15.95], [-2.16, 6.24, 15.95], [4.32, 2.49, 18.6], [2.16, 6.24, 18.6], [0.0, 2.49, 18.6], [-2.16, 6.24, 18.6], [-2.16, 3.74, 19.48], [0.0, 0.0, 19.48], [2.16, 3.74, 19.48], [4.32, 0.0, 19.48], [-2.16, 3.74, 22.13], [0.0, 0.0, 22.13], [2.16, 3.74, 22.13], [4.32, 0.0, 22.13], [0.0, 4.99, 23.01], [2.16, 1.25, 23.01], [4.32, 4.99, 23.01], [6.48, 1.25, 23.01], [-0.03, 4.99, 25.67], [2.14, 1.24, 25.64], [4.29, 5.0, 25.64], [6.49, 1.25, 25.64], [2.14, 6.24, 26.57], [4.31, 2.49, 26.5], [-2.19, 6.23, 26.59], [0.01, 2.5, 26.58], [2.41, 6.39, 29.23], [4.33, 2.47, 29.18], [-2.57, 6.44, 29.24], [0.01, 2.17, 29.24], [-2.0, 3.86, 29.41], [-0.07, 7.25, 29.4], [2.03, 3.82, 29.44], [0.58, 3.13, 53.96], [1.2, 1.34, 52.43], [0.58, 3.13, 50.9], [1.2, 1.34, 47.86], [0.58, 3.12, 46.33], [1.2, 1.34, 44.8], [0.57, 3.1, 41.71], [1.19, 1.32, 40.18], [0.57, 3.1, 38.65], [1.18, 1.32, 35.56], [0.57, 3.09, 34.02], [1.2, 1.31, 32.51], [-1.89, 5.26, 53.96], [-1.27, 3.48, 52.43], [-1.89, 5.26, 50.9], [-1.27, 3.48, 47.86], [-1.89, 5.26, 46.33], [-1.27, 3.48, 44.8], [-1.9, 5.24, 41.71], [-1.28, 3.46, 40.18], [-1.9, 5.24, 38.65], [-1.28, 3.47, 35.56], [-1.9, 5.25, 34.03], [-1.3, 3.47, 32.5], [6.14, 2.06, 53.96], [6.75, 0.27, 52.43], [6.14, 2.06, 50.9], [6.75, 0.27, 47.86], [6.13, 2.06, 46.33], [6.75, 0.27, 44.8], [6.13, 2.03, 41.71], [6.74, 0.25, 40.18], [6.13, 2.03, 38.65], [6.75, 0.24, 35.56], [6.12, 2.03, 34.05], [6.75, 0.27, 32.51], [4.29, 7.4, 53.96], [4.9, 5.62, 52.43], [4.28, 7.4, 50.9], [4.9, 5.62, 47.86], [4.28, 7.4, 46.33], [4.9, 5.62, 44.8], [4.28, 7.38, 41.71], [4.89, 5.59, 40.18], [4.28, 7.38, 38.65], [4.9, 5.6, 35.56], [4.28, 7.38, 34.04], [4.88, 5.59, 32.51], [3.67, 4.19, 53.96], [4.28, 2.41, 52.43], [3.67, 4.2, 50.9], [4.28, 2.41, 47.86], [3.67, 4.19, 46.33], [4.28, 2.41, 44.8], [3.66, 4.17, 41.71], [4.28, 2.39, 40.18], [3.66, 4.17, 38.65], [4.27, 2.39, 35.58], [3.66, 4.17, 34.05], [4.28, 2.39, 32.55], [3.05, 0.99, 53.96], [-0.65, 6.69, 52.43], [3.05, 0.99, 50.9], [-0.65, 6.69, 47.86], [3.05, 0.99, 46.33], [-0.66, 6.69, 44.8], [3.04, 0.96, 41.71], [-0.66, 6.66, 40.18], [3.04, 0.96, 38.65], [-0.65, 6.66, 35.55], [3.04, 0.96, 34.05], [-0.65, 6.68, 32.5], [1.2, 6.33, 53.96], [1.82, 4.55, 52.43], [1.2, 6.33, 50.9], [1.81, 4.55, 47.86], [1.2, 6.33, 46.33], [1.81, 4.55, 44.8], [1.19, 6.31, 41.71], [1.81, 4.53, 40.18], [1.19, 6.31, 38.65], [1.8, 4.52, 35.55], [1.2, 6.31, 34.02], [1.81, 4.5, 32.5]], "largest_force_eV_per_A": 0.028}, "notes_on_the_results": {"warnings": ["Alone, the slab of GaSb carries a field, by which its bare levels were moved 0.12 eV.", "Alone, the slab of GaSb has states deep in its gap, as a face that isn't fully reconstructed does. Its bare levels, the dipole and the work may therefore be far from a real surface's, and so may the line-up where the crystals hardly bond.", "The joined cell has next to no gap in r²SCAN, so the offsets depend on how the states there are filled."]}, "run_times": ["structure search with the learned potential PET-MAD and D3 (140 atoms): 304 s on 16 vCPUs (AMD EPYC).", "r²SCAN+rVV10 potentials and edges of a bulk crystal in our DFT code, 2 runs (2 to 6 atoms): 4 to 5 s each on 16 vCPUs (AMD EPYC, Intel Xeon).", "HSE06 band edges of a bulk crystal in our DFT code, 2 runs (2 to 6 atoms): 6 to 8 s each on 16 vCPUs (AMD EPYC).", "r²SCAN+rVV10 relaxation of a slab in our DFT code, 5 runs (56 to 140 atoms): 32 to 297 s each on 16 vCPUs (AMD EPYC).", "r²SCAN+rVV10 single point of a slab in our DFT code, 5 runs (56 to 140 atoms): 28 to 307 s each on 16 vCPUs (AMD EPYC)."]}